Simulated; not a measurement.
{"title": "C dissolved in TaB₂, between its sites and at its vacancies", "series": ["C in conducting borides, oxides and phosphides, at vacancies", "C in conducting borides, oxides and phosphides, between the sites", "Light impurities in TaB₂, at B vacancies", "Light impurities in TaB₂, at Ta vacancies", "Light impurities in TaB₂, between the sites"], "method": "Plane-wave PAW DFT in VASP 6.6.1, in a neutral periodic cell of the ideal crystal, of fixed size, with no spin–orbit coupling. The supercells have no spin, though PBEsol tested the guest's main structures for a moment. The learned potentials PET-OMat-S 1.0 and PET-MAD-S 1.6 proposed structures and shaped the optimiser's steps, and give none of the values. r²SCAN relaxed them with quicker settings: a coarse 2×2×2 k-mesh, a smearing of 0.2 eV, a cutoff of 400 eV, and softer PAW datasets, some with fewer semicore shells. Those also gave the guest's force constants, by central differences with the host held still. Its final energies are single points at 500 eV, with the recommended or harder datasets, on a 5×5×5 mesh in the coarse mesh's density (Harris's energy), extrapolated from a smearing of 0.1 eV to none. For those each structure was given any symmetry that it had within 0.1 Å, and stretched to those datasets' lattice, which was relaxed at 800 eV. r²SCAN+rVV10, PBEsol and RPBE gave single points at those structures on the coarse mesh, stretched to each one's own lattice (for r²SCAN+rVV10 only to first order, by the pressure), and take r²SCAN's correction for the mesh and its force constants. Each relaxed its own gases and elements.", "search": "Each potential relaxed the guest from starts all over the crystal and within 2.8 Å of each vacancy, and shook the lowest forms. Forms with a neighbour of another element in the vacancy, and the guest at that neighbour's site, were also sought. r²SCAN screened the unlike low ones by single points, and relaxed the likeliest. A lower form can be missed, and the guest meets no other defect or guest. Twenty random cases were searched again, harder and from another seed but with the same potentials. They gave no lower interstitial, and one trap that was 0.04 eV lower. ", "definitions": "A solution energy is that of putting one guest atom in the crystal, in the lowest form found, and is positive where that costs energy. It's static unless it has the zero-point energies, of the guest and the gas alone. At a vacancy the guest may take the empty site or lie beside it, and the removed atom joins its own pure element (α-rhombohedral B; body-centred cubic Ta), so those energies are lower in a crystal that is poor in that element, and the sites are not for one equilibrium. A binding energy is that gained when an interstitial guest meets a vacancy that is already there. A solubility is the guests per host atom in equilibrium with 1 bar of each named gas, for an ideal gas and guests that don't meet. Above about −2 it only says how far the guest's activity must fall for the solution to be dilute, and any compound that the guest forms with the host would cap it. Values at a temperature count the guest's own harmonic vibrations and its equivalent places, but not the host's vibrations, expansion, melting or changes of phase, which can be worth a decade or two. A relaxation volume is the defect's swelling of the crystal at a fixed shape: the rise in the cell's pressure times its volume, over the bulk modulus for an even scaling of the perfect crystal. A free crystal's can differ much where the crystal is anisotropic or its atoms shift under pressure, and a small one even in sign. The strain energy is roughly what the even swelling would release, and hasn't been taken off.", "known_errors": "We found no sound measurement for this sort of guest and host, so these values are unchecked. In tests, a still finer mesh moved solution and binding energies by up to 0.07 eV (6%) in eight cases, harder datasets at 600 eV by up to 0.04 eV (1%) in six, and a self-consistent density moved five solution energies by up to 0.03 eV (1%). Seventeen metals' vacancies were within 3% of a second program's. The fine mesh's own correction can be 0.6 eV (20 to 60%), so the other methods, which borrow it, aren't wholly independent. The cell's size wasn't tested. Relaxation volumes come from the coarse mesh, and were up to 12% off for five interstitials, and probably about 20% for copper's vacancy, though one doubtful test gave 50%.", "doubts": ["Some of these results are doubtful; see the notes after them."], "host": {"name": "TaB₂", "structure": "AlB₂ type", "space_group": "P6/mmm (191)", "r²SCAN lattice constants, Å": [3.094, 3.093, 3.309], "r²SCAN bulk modulus, under a uniform stretch with no relaxation, GPa": 317, "supercell": "192 sites, about 12 Å or more from their images", "formation energy, eV per atom": {"r²SCAN": -0.67, "r²SCAN+rVV10": -0.68, "PBEsol": -0.71, "RPBE": -0.63}, "r²SCAN mean Bader charges, e": {"Ta": 1.48, "B": -0.74}}, "forms": {"as an interstitial": {"solution energy, eV": {"from diamond": {"static": {"r²SCAN": 5.63, "r²SCAN+rVV10": 5.68, "PBEsol": 5.71, "RPBE": 5.3}}, "from CH₄, leaving H₂": {"static": {"r²SCAN": 6.98, "r²SCAN+rVV10": 6.9, "PBEsol": 7.01, "RPBE": 6.75}, "with zero-point energies": {"r²SCAN": 6.45, "r²SCAN+rVV10": 6.38, "PBEsol": 6.5, "RPBE": 6.25}}}, "agreement": "r²SCAN, r²SCAN+rVV10, PBEsol and RPBE put the static solution energy from diamond from 5.30 to 5.71 eV, a spread of 7% of r²SCAN's value.", "log₁₀ of the solubility in this form": {"under CH₄ and H₂": {"100 °C": {"r²SCAN": -84.1, "r²SCAN+rVV10": -83.1, "PBEsol": -84.7, "RPBE": -81.3}, "400 °C": {"r²SCAN": -44.3, "r²SCAN+rVV10": -43.7, "PBEsol": -44.6, "RPBE": -42.8}, "800 °C": {"r²SCAN": -25.6, "r²SCAN+rVV10": -25.2, "PBEsol": -25.8, "RPBE": -24.6}}}, "r²SCAN's lowest form": {"form": "The guest lies 0.89 Å from the nearest site, which is one of B. Sites with no atom of their own within 0.7 Å: B (0.9 Å from the guest), B (0.9 Å from the guest). An atom of B (1.4 Å from the guest) lies off the sites, or shares one. An atom of B (1.4 Å from the guest) lies off the sites, or shares one.", "guest's nearest atoms' distances, Å": {"B": [1.42, 1.42]}, "guest's Bader charge, e": -2.4, "guest's Bader volume, Å³": 9.4, "quanta of the guest's vibrations, meV": [59, 60, 169], "relaxation volume, Å³": 12.7, "strain energy of the fixed cell, eV": 0.09, "atoms around the guest (x y z from it, Å)": "B 1.23 -0.71 0.00; B -1.23 0.71 0.00; Ta -0.76 -1.32 -1.59; Ta 0.76 1.32 -1.59; Ta -0.76 -1.32 1.59; Ta 0.76 1.32 1.59; B -2.50 -0.39 0.00; B 2.50 0.39 0.00; B -0.91 2.36 0.00; B 0.91 -2.36 0.00; B -0.74 -3.11 0.00; B -2.32 -2.19 0.00; B 2.32 2.19 0.00; B 0.74 3.11 0.00; Ta -2.39 1.38 -1.80; Ta 2.39 -1.38 -1.80; Ta -2.39 1.38 1.80; Ta 2.39 -1.38 1.80; B 0.77 -0.44 -3.29; B -0.77 0.44 -3.29; B 0.77 -0.44 3.29; B -0.77 0.44 3.29"}, "other low forms": [{"static energy over that form, eV": {"r²SCAN": 0.19, "r²SCAN+rVV10": 0.18, "PBEsol": 0.24, "RPBE": 0.18}, "in r²SCAN": {"form": "The guest lies 1.03 Å from the nearest site, which is one of B.", "guest's nearest atoms' distances, Å": {"B": [1.5, 1.55]}, "guest's Bader charge, e": -2.24, "guest's Bader volume, Å³": 9.3, "quanta of the guest's vibrations, meV": [93, 101, 118], "relaxation volume, Å³": 13.2, "strain energy of the fixed cell, eV": 0.1, "atoms around the guest (x y z from it, Å)": "B 0.00 0.59 1.37; B 0.00 -1.27 0.89; Ta -1.68 -0.63 -0.96; Ta 1.68 -0.63 -0.96; Ta 0.00 2.01 -0.55; B 1.60 1.38 1.17; B -1.60 1.38 1.17; B 0.00 0.37 -2.49; B 0.00 -1.44 -2.42; B -1.54 -2.23 0.92; B 1.54 -2.23 0.92; B 1.54 1.27 -2.37; B -1.54 1.27 -2.37; Ta -1.57 -0.45 2.75; Ta 1.57 -0.45 2.75; B -3.05 0.41 0.95; B 3.05 0.41 0.95; Ta 0.00 -3.23 -0.74; B -3.07 -1.36 0.93; B 3.07 -1.36 0.93"}}]}, "at the B vacancy": {"lone vacancy's formation energy, eV": {"r²SCAN": -0.62, "r²SCAN+rVV10": -0.57, "PBEsol": -0.35, "RPBE": -0.53}, "solution energy, with the making of the vacancy, eV": {"from diamond": {"static": {"r²SCAN": 2.8, "r²SCAN+rVV10": 2.81, "PBEsol": 2.83, "RPBE": 2.68}}, "from CH₄, leaving H₂": {"static": {"r²SCAN": 4.15, "r²SCAN+rVV10": 4.03, "PBEsol": 4.13, "RPBE": 4.12}, "with zero-point energies": {"r²SCAN": 3.57, "r²SCAN+rVV10": 3.46, "PBEsol": 3.56, "RPBE": 3.57}}}, "binding energy, eV": {"static": {"r²SCAN": 2.21, "r²SCAN+rVV10": 2.29, "PBEsol": 2.53, "RPBE": 2.1}, "with zero-point energies": {"r²SCAN": 2.26, "r²SCAN+rVV10": 2.35, "PBEsol": 2.58, "RPBE": 2.15}}, "agreement": "r²SCAN, r²SCAN+rVV10, PBEsol and RPBE put the static binding energy from 2.10 to 2.53 eV, a spread of 19% of r²SCAN's value.", "log₁₀ of the vacancies per host atom that would trap half of the guests": {"100 °C": {"r²SCAN": -30.7, "r²SCAN+rVV10": -31.8, "PBEsol": -35.0, "RPBE": -29.2}, "400 °C": {"r²SCAN": -17.1, "r²SCAN+rVV10": -17.7, "PBEsol": -19.5, "RPBE": -16.3}, "800 °C": {"r²SCAN": -10.8, "r²SCAN+rVV10": -11.2, "PBEsol": -12.4, "RPBE": -10.3}}, "in r²SCAN": {"form": "The guest is on a site of B, 0.0 Å from its centre.", "guest's nearest atoms' distances, Å": {"B": [1.68, 1.68, 1.68]}, "guest's Bader charge, e": -2.19, "guest's Bader volume, Å³": 11.0, "quanta of the guest's vibrations, meV": [40, 69, 69], "relaxation volume, Å³": 0.6, "strain energy of the fixed cell, eV": 0.0, "atoms around the guest (x y z from it, Å)": "B 0.00 -1.68 0.00; B -1.46 0.84 0.00; B 1.46 0.84 0.00; Ta 0.00 1.81 1.77; Ta 1.57 -0.91 1.77; Ta -1.57 -0.91 1.77; Ta 0.00 1.81 -1.77; Ta 1.57 -0.91 -1.77; Ta -1.57 -0.91 -1.77; B 1.53 -2.63 0.00; B -1.51 2.64 0.00; B -1.53 -2.63 0.00; B -3.04 -0.01 0.00; B 1.51 2.64 0.00; B 3.04 -0.01 0.00; B 0.00 0.00 -3.31; B 0.00 0.00 3.31"}}, "at the Ta vacancy": {"lone vacancy's formation energy, eV": {"r²SCAN": 0.06, "r²SCAN+rVV10": 0.21, "PBEsol": 0.67, "RPBE": 0.1}, "solution energy, with the making of the vacancy, eV": {"from diamond": {"static": {"r²SCAN": 4.73, "r²SCAN+rVV10": 4.86, "PBEsol": 5.16, "RPBE": 4.49}}, "from CH₄, leaving H₂": {"static": {"r²SCAN": 6.07, "r²SCAN+rVV10": 6.08, "PBEsol": 6.45, "RPBE": 5.94}, "with zero-point energies": {"r²SCAN": 5.54, "r²SCAN+rVV10": 5.55, "PBEsol": 5.93, "RPBE": 5.43}}}, "binding energy, eV": {"static": {"r²SCAN": 0.96, "r²SCAN+rVV10": 1.03, "PBEsol": 1.23, "RPBE": 0.91}, "with zero-point energies": {"r²SCAN": 0.97, "r²SCAN+rVV10": 1.04, "PBEsol": 1.23, "RPBE": 0.92}}, "agreement": "r²SCAN, r²SCAN+rVV10, PBEsol and RPBE put the static binding energy from 0.91 to 1.23 eV, a spread of 33% of r²SCAN's value.", "log₁₀ of the vacancies per host atom that would trap half of the guests": {"100 °C": {"r²SCAN": -14.4, "r²SCAN+rVV10": -15.4, "PBEsol": -18.0, "RPBE": -13.8}, "400 °C": {"r²SCAN": -8.5, "r²SCAN+rVV10": -9.1, "PBEsol": -10.6, "RPBE": -8.2}, "800 °C": {"r²SCAN": -5.7, "r²SCAN+rVV10": -6.1, "PBEsol": -7.1, "RPBE": -5.5}}, "in r²SCAN": {"form": "The guest lies 1.25 Å from the nearest site, which is one of Ta. Sites with no atom of their own within 0.7 Å: Ta (1.3 Å from the guest), B (2.1 Å from the guest). An atom of B (1.5 Å from the guest) lies off the sites, or shares one.", "guest's nearest atoms' distances, Å": {"B": [1.46, 1.56, 1.6]}, "guest's Bader charge, e": -2.4, "guest's Bader volume, Å³": 11.3, "quanta of the guest's vibrations, meV": [66, 72, 135], "relaxation volume, Å³": 1.6, "strain energy of the fixed cell, eV": 0.0, "atoms around the guest (x y z from it, Å)": "B -0.25 0.03 1.44; B -0.40 -0.57 -1.40; B 1.12 0.35 -1.09; Ta 1.36 -1.61 0.42; Ta -1.80 -1.48 0.31; B -1.92 0.33 -1.41; B 1.34 0.33 2.08; B -1.85 0.31 2.00; B 1.25 2.08 -1.31; B -0.29 -2.41 -1.35; B -1.81 2.05 -1.30; Ta 2.86 1.20 0.35; B 2.77 -0.59 -1.30; B 1.28 2.07 1.95; B -0.26 -2.43 2.02; B -0.28 2.93 -1.28; Ta -0.30 1.20 -3.03; B -1.82 2.07 1.94"}}}, "notes_on_the_results": {"doubts": ["In r²SCAN, vacancies of all its elements, in the crystal's own proportions, cost only -1.06 eV each. So the real crystal is probably full of them, and the ideal one may describe it poorly."]}, "run_times": ["a perfect crystal, relaxed in r²SCAN in VASP, 5 runs (1 to 12 atoms): 60 to 417 s each on 32 vCPUs (AMD EPYC, Intel Xeon).", "a perfect crystal, relaxed in PBEsol in VASP, 4 runs (1 to 12 atoms): 49 to 209 s each on 32 vCPUs (AMD EPYC, Intel Xeon).", "a perfect crystal, relaxed in RPBE in VASP, 4 runs (1 to 12 atoms): 35 to 324 s each on 32 vCPUs (AMD EPYC, Intel Xeon).", "a perfect crystal, relaxed in r²SCAN+rVV10 in VASP, 4 runs (1 to 12 atoms): 68 to 400 s each on 32 vCPUs (AMD EPYC, Intel Xeon).", "a reference gas, relaxed in r²SCAN in VASP, with its vibrations, 2 runs (2 to 5 atoms): 197 to 443 s each on 16 vCPUs (AMD EPYC).", "a reference gas, relaxed in PBEsol in VASP, with its vibrations, 2 runs (2 to 5 atoms): 195 to 223 s each on 16 vCPUs (AMD EPYC).", "a reference gas, relaxed in RPBE in VASP, with its vibrations, 2 runs (2 to 5 atoms): 90 to 269 s each on 16 vCPUs (AMD EPYC, Intel Xeon).", "a reference gas, relaxed in r²SCAN+rVV10 in VASP, with its vibrations, 2 runs (2 to 5 atoms): 550 to 2,214 s each on 16 vCPUs (AMD EPYC).", "single points in r²SCAN and r²SCAN+rVV10 in VASP, with Bader charges by critic2, and r²SCAN's levels on the fine mesh, 10 runs (191 to 193 atoms): 3,043 to 12,028 s each on 32 vCPUs (AMD EPYC, Intel Xeon).", "a PBEsol single point in VASP, on the coarse mesh, 10 runs (191 to 193 atoms): 829 to 1,505 s each on 16 vCPUs (AMD EPYC, Intel Xeon).", "a RPBE single point in VASP, on the coarse mesh, 10 runs (191 to 193 atoms): 998 to 4,228 s each on 16 vCPUs (AMD EPYC, Intel Xeon).", "a search for forms and paths with the learned potential PET-OMat-S 1.0, which only proposes structures (193 atoms): 1,704 s on 8 vCPUs (AMD EPYC).", "a search for forms and paths with the learned potential PET-MAD-S 1.6, which only proposes structures (193 atoms): 5,067 s on 8 vCPUs (Intel Xeon).", "the choice of the next runs, with any further paths from the learned potential PET-OMat-S 1.0, 4 runs: 2 to 4 s each on 4 vCPUs (AMD EPYC).", "a r²SCAN single point in VASP, to screen a proposed structure, 23 runs (192 to 193 atoms): 668 to 1,304 s each on 16 vCPUs (AMD EPYC, Intel Xeon).", "a r²SCAN relaxation in VASP, with the guest's force constants, 6 runs (192 to 193 atoms): 2,484 to 4,008 s each on 32 vCPUs (AMD EPYC, Intel Xeon).", "a r²SCAN search for a saddle in VASP, with the guest's force constants and a descent to its ends, 3 runs (193 atoms): 8,590 to 11,793 s each on 32 vCPUs (AMD EPYC).", "PBEsol single points in VASP, with and without spin, 4 runs (192 to 193 atoms): 1,876 to 6,411 s each on 16 vCPUs (AMD EPYC, Intel Xeon).", "a search for single sites' forms with the learned potential PET-MAD-S 1.6, which only proposes structures, 2 runs (191 atoms): 774 to 860 s each on 4 vCPUs (AMD EPYC).", "a search for single sites' forms with the learned potential PET-OMat-S 1.0, which only proposes structures, 2 runs (191 atoms): 615 to 716 s each on 4 vCPUs (AMD EPYC).", "a r²SCAN relaxation in VASP, 2 runs (191 atoms): 984 to 1,693 s each on 32 vCPUs (AMD EPYC, Intel Xeon).", "a search for the guest's forms at a vacancy with the learned potential PET-OMat-S 1.0, which only proposes structures, 4 runs (192 atoms): 234 to 408 s each on 8 vCPUs (AMD EPYC, Intel Xeon).", "a search for the guest's forms at a vacancy with the learned potential PET-MAD-S 1.6, which only proposes structures, 2 runs (192 atoms): 246 to 366 s each on 8 vCPUs (Intel Xeon)."]}